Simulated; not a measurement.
{"formula": "Sr2Cu3In", "space_group": "Fmmm", "property": "orbital make-up of the electronic states", "method": {"name": "r²SCAN, with Löwdin's projections of the states", "program": "our DFT code", "known_error": "In our tests on 61 crystals, our DFT code and VASP agreed within 0.05 eV on a centre and 1 point on a share nine times in ten, but another choice of orbitals often changes a share by 10 to 60% of itself, and typically moves a centre by 0.1 eV, or by 0.3 for an early metal's d and 0.7 for a metal's p."}, "notes": ["Our DFT code projects the states on free atoms' orbitals, made orthogonal by Löwdin's method, and our own script averages over energy, so counts and shares are approximate.", "A shell's centre is the mean energy of the middle 80% of its filled states, over all its element's atoms, and its marks are the means around their 10% and 90% points. Its count includes its share of the bonds, so a formally empty shell has one too.", "Energies are from the Fermi level, and states are counted down to −12 eV, or −17 for In 5s and In 5p. A shell may have gaps between its marks, so its centre is a mean and needn't be a level. Weight in a distant band can pull a mark far out, and the centre too.", "Densities of states are of both spins, and are converged to about 5%, except beside narrow peaks and in dips. Those at the Fermi level are averaged over about 0.1 eV, so beside a steep edge they take in its tail.", "The rest of the states lies in shells that aren't named, such as most elements' outer s, or in no orbital, as between the atoms. Most metals' empty p shells aren't projected on, so their neighbours' counts and shares take in part of that weight.", "The empty d shell of Sr is projected on for the shares, and not for the counts.", "The d shell of Sr is wide enough to take in part of the neighbours' states, so its weight at the Fermi level can be too high.", "These states are calculated without spin–orbit coupling, which would split In 5p."], "structure": {"cell": {"a": 9.031, "b": 8.728, "c": 15.195}, "sites": [["Sr", "8f", 0.25, 0.25, 0.25], ["Sr", "8g", 0.2392, 0, 0], ["Cu", "8i", 0, 0, 0.1609], ["Cu", "16m", 0, 0.2606, 0.4204], ["In", "8i", 0, 0, 0.3359]], "relaxed_in": "r²SCAN", "starting_structure": "a guess, made by putting other elements into a known structure and scaling its cell"}, "values": {"filled_shells": {"Cu 3d": {"electrons_per_atom": 9.8, "centre_eV": -2.83, "lower_mark_eV": -3.5, "upper_mark_eV": -2.1}, "In 5s": {"electrons_per_atom": 1.6, "centre_eV": -5.52, "lower_mark_eV": -6.8, "upper_mark_eV": -1.6}, "In 5p": {"electrons_per_atom": 3.0, "centre_eV": -1.7, "lower_mark_eV": -3.9, "upper_mark_eV": -0.2}}, "states_at_the_fermi_level_per_eV_per_atom": 0.58, "mean_states_per_eV_per_atom_in_ranges_from_the_fermi_level": {"−1.5 to 0 eV": 0.44, "−0.3 to 0 eV": 0.53, "0 to 0.3 eV": 0.52, "0 to 1.5 eV": 0.64}, "shares_at_the_fermi_level_percent": {"In 5p": 38, "Sr 4d": 30, "Cu 3d": 8, "In 5s": 1, "the rest": 22}, "states_at_the_fermi_level_per_eV_per_atom_of_its_element": {"Sr 4d": 0.53, "Cu 3d": 0.094, "In 5s": 0.052, "In 5p": 1.31}}, "ground_state": {"method": "r²SCAN", "program": "our DFT code", "energy_above_hull_meV_per_atom": 114, "magnetic_order": "none"}, "notes_on_the_results": {"notes": ["Within 1.5 eV of the Fermi level the density of states, per eV and atom and averaged over about 0.1 eV, is highest (0.83) at +1.25 eV. Within 1.5 eV of the Fermi level it is lowest (0.32) at −0.95 eV."]}, "run_times": {"this_property": ["Our DFT code, r²SCAN single point with density of states, 2 runs (12 atoms, 6×6×6 k-mesh, 12×12×12 k-mesh for the density of states): 38 to 53 s each on 16 vCPUs (AMD EPYC).", "Of these, the runs added for the analysis of the shells (methods run: r²SCAN) used 14 vCPU-minutes.", "Of these, the runs added for the analysis of the Fermi level (methods run: r²SCAN) used 10 vCPU-minutes.", "A calculation may also rest on runs that weren't added for it."]}}